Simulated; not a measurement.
{"series": "Adsorption of RuCp2 on β-Ga₂O₃(010)", "what_changes": "how the surface is ended", "about": "These values are gathered from the members' own records, and the series may have further members that aren't given here. A pair of members is compared in the methods that have both. The methods disagree on it if two put it in opposite orders, each by more than any stated margin, and it's otherwise too close to tell if one is within that margin. Signs are counted likewise. A percentage is null where the mean size is within the margin. Agreement between methods doesn't show that they're right.", "quantities": [{"quantity": "adsorption energy, in eV", "methods_and_checks": ["Plane-wave PAW DFT, with one adsorbate in a periodic slab's cell. A learned potential proposed the poses, r²SCAN+rVV10 relaxed the best, and the other functionals took its lowest structure, which they relaxed again on metals and left as it was elsewhere, so another form may be lower in them. Each value is for the lowest structure found in which the adsorbate stays whole, counted from the clean slab and the free adsorbate, and is negative for binding. A member that reacted in every start, or in effect in its lowest structure, is missing. Reactions weren't searched for and no barrier was calculated, so a member with no remark on a lower product may be only metastable too. Members can also differ in their cell, as each one's coverage shows, and unlike surfaces in their slab's thickness and in how fully they're ended."], "members": [{"member": "bare β-Ga₂O₃(010)", "note": "0.7 per nm²; Ru bonded to the surface's Ga at 2.91 Å; counted from a metastable form of the clean slab; its class is unchecked against measurements", "r²SCAN+rVV10": -1.26, "rev-vdW-DF2": -0.98, "RPBE-D3": -0.95, "HSE06-D3": -1.23, "ωB97M-V": -1.22}, {"member": "fluorinated β-Ga₂O₃(010), with 2.9 terminal F and 8.7 bridging F per nm²", "note": "0.7 per nm²; Ru bonded to the surface's Ga at 2.63 Å, with 2 Ga–F bonds of the slab opened; counted from a metastable form of the clean slab; its class is unchecked against measurements", "r²SCAN+rVV10": -1.59, "rev-vdW-DF2": -1.32, "RPBE-D3": -1.22, "HSE06-D3": -1.45, "ωB97M-V": -1.44}, {"member": "hydroxylated β-Ga₂O₃(010), with 5.8 terminal OH and 5.8 bridging OH per nm²", "note": "0.7 per nm²; no bond to the surface; counted from a metastable form of the clean slab; its class is unchecked against measurements", "r²SCAN+rVV10": -0.92, "rev-vdW-DF2": -0.71, "RPBE-D3": -0.81, "HSE06-D3": -0.87, "ωB97M-V": -0.95}], "agreement": {"margin": 0.05, "all methods": {"on_each_member's_sign": {"agree": 3, "disagree": 0}, "on_each_pair's_order": {"agree": 3, "disagree": 0}}, "rev-vdW-DF2 against r²SCAN+rVV10": {"on_each_member's_sign": {"agree": 3, "disagree": 0}, "on_each_pair's_order": {"agree": 3, "disagree": 0}, "mean_difference": 0.253, "mean_absolute_difference_as_percent_of_the_mean_size": 20.2, "mean_absolute_difference_in_changes_between_members_as_percent_of_their_mean_size": 10.4}, "RPBE-D3 against r²SCAN+rVV10": {"on_each_member's_sign": {"agree": 3, "disagree": 0}, "on_each_pair's_order": {"agree": 3, "disagree": 0}, "mean_difference": 0.263, "mean_absolute_difference_as_percent_of_the_mean_size": 21.0, "mean_absolute_difference_in_changes_between_members_as_percent_of_their_mean_size": 38.8}, "HSE06-D3 against r²SCAN+rVV10": {"on_each_member's_sign": {"agree": 3, "disagree": 0}, "on_each_pair's_order": {"agree": 3, "disagree": 0}, "mean_difference": 0.0733, "mean_absolute_difference_as_percent_of_the_mean_size": 5.8, "mean_absolute_difference_in_changes_between_members_as_percent_of_their_mean_size": 16.4}, "ωB97M-V against r²SCAN+rVV10": {"on_each_member's_sign": {"agree": 3, "disagree": 0}, "on_each_pair's_order": {"agree": 3, "disagree": 0}, "mean_difference": 0.0533, "mean_absolute_difference_as_percent_of_the_mean_size": 5.8, "mean_absolute_difference_in_changes_between_members_as_percent_of_their_mean_size": 26.9}}}]}